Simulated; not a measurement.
{"material": "P-3m1 SnS₂(0001) on Fm-3m SnTe(100)", "family": "junctions of semiconductors and insulators", "design": {"substrate": "SnTe", "film": "SnS2", "fit": 1}, "method": "One abrupt interface between two stoichiometric slabs in vacuum, at 0 K, with the film strained to the substrate. Indices are on the axes of each space group's standard setting. Each crystal was relaxed beforehand in r²SCAN+rVV10 in VASP. The learned potential PET-MAD ranked its faces and endings, and with D3 chose the arrangement, and but for magnetic metals and some other magnets set the film's thinning and inner displacements and each slab's far face, which DFT holds as they are. r²SCAN+rVV10 in our DFT code (PAW, 480 eV, dipole correction) relaxed up to 6 Å on each side of the interface, and the same atoms of each slab alone, for up to three pairs of endings. The values are those of the pair with the highest work of separation less the cost of its two cuts, which is the potential's less what the bare slabs gain in DFT. Band edges are those of the unstrained bulk crystals in HSE06, plus any spin–orbit shift, lined up by the atoms' potentials in each slab's middle, and followed to the interface along any field there. The spin–orbit shifts of SnTe are HSE06's own, on that build. They're how far the whole zone's edges move, against the mean potential, when the coupling is turned on. The spin–orbit shifts of SnS₂ are from r²SCAN in VASP.", "check_against_measurements": {"summary": "The valence offsets were compared with published measurements on 103 pairs, whatever face was measured, and the conduction offsets on 40, many of them derived from measured gaps. They were 0.91 and 0.93 eV off (root mean square). Half of the valence offsets were within 0.38 eV, but 19 missed by over 1 eV, and the worst by 3.9 eV. Sorted afterwards, those with a face that is said to be made neutral by a partly filled plane, or with a warning of a field, did no better than predicting no change, and those with a gap of over 6 eV were about 1.2 eV off. The work and the dipole are unchecked. About a fifth of the library was added after this comparison: most of its magnets, ordered alloys and semimetals, every crystal of over 24 atoms, and those with Pr, Nd or a noble gas.", "properties": {"valence offset": {"bar": "missed, with a mean error in a change of 0.92 eV, against a bar of 0.35 and 1.76 for predicting no change", "least_change_taken_as_resolved": "0.95 eV"}, "conduction offset": {"bar": "missed, with a mean error in a change of 0.70 eV, against a bar of 0.35 and 1.42 for predicting no change", "least_change_taken_as_resolved": "0.95 eV"}}}, "known_limit": "Our DFT code often warns that a k-mesh, which is shifted off Γ, lacks the crystal's symmetry. For 107 bulk crystals with that warning, the HSE06 gaps were within 0.1 eV of VASP's. Its effect on the slabs is untested.", "warnings": ["Nothing tests how far the two crystals would react in time, or whether this interface could be grown. Other faces, endings or oxygen contents can give very different values."], "caution": "Some of these results are doubtful; see the notes after them.", "substrate": {"formula": "SnTe", "space_group": "Fm-3m", "lattice_lengths_A": [6.337, 6.337, 6.337], "face": "(100)", "cells_in_the_ending": 1, "outer_planes_before_relaxing": "SnTe, SnTe at 3.2 Å", "on_the_relaxed_bare_face": "each element's outermost atom lies at a depth of 0.0 Å for Te and 0.1 Å for Sn", "hse06_gap_eV": null, "r2scan_rvv10_gap_without_spin_orbit_coupling_eV": 0.06, "spin_orbit_coupling_included": true, "bare_ionisation_energy_eV": null, "bare_electron_affinity_eV": null}, "film": {"formula": "SnS2", "space_group": "P-3m1", "lattice_lengths_A": [3.664, 3.664, 5.928], "face": "(0001)", "cells_in_the_ending": 1, "outer_planes_before_relaxing": "S, Sn at 1.5 Å, S at 2.9 Å", "on_the_relaxed_bare_face": "each element's outermost atom lies at a depth of 0.0 Å for S and 1.4 Å for Sn", "note": "The lattice lengths are the unstrained crystal's, and the bare levels the strained film's.", "hse06_gap_eV": 2.27, "r2scan_rvv10_gap_without_spin_orbit_coupling_eV": 1.69, "spin_orbit_coupling_included": true, "bare_ionisation_energy_eV": 7.36, "bare_electron_affinity_eV": 5.08}, "fit": "5 cells of SnS₂(0001) on 3 of SnTe(100), with [1-100] along [001], in 60.2 Å² and 102 atoms; the film is strained by +3.8% and −0.1% in the plane and −1.3% along its normal", "values": {"valence_offset_eV": null, "conduction_offset_eV": null, "work_of_separation_J_per_m2": 0.37, "shortest_distance_across_A": 3.32, "interface_dipole_eV": 0.99, "alignment": null}, "standard_errors": {"valence_offset_eV": null, "conduction_offset_eV": null, "interface_dipole_eV": 0.2}, "definitions": {"valence_offset_eV": "The film's valence edge less the substrate's.", "conduction_offset_eV": "The film's conduction edge less the substrate's.", "work_of_separation_J_per_m2": "The energy to part the interface into two relaxed slabs, with the film still strained.", "shortest_distance_across_A": "The shortest distance between an atom of the substrate and one of the film.", "interface_dipole_eV": "How far joining raises the film's levels against the substrate's, from where a common vacuum level puts them.", "standard_errors": "Rough allowances for tied endings, a field in a slab, charge in r²SCAN's bands or a semimetal's gap on the k-mesh. They aren't statistical, and leave out the method's own error."}, "search": ["the learned potential PET-MAD, with D3's dispersion, relaxed 32 placings, and has a work of separation of 0.45 J/m² for this one", "SnTe ends, before relaxing and in one cell of its face, in SnTe, SnTe at 3.2 Å", "SnS₂ ends, before relaxing and in one cell of its face, in S, Sn at 1.5 Å, S at 2.9 Å"], "other_endings": [], "bonding": "shortest distance across 3.32 Å (S–Sn, the film's atom first); contacts within 1.17 times their covalent radii and 0.7 Å of both atoms' shortest: none", "structure": {"cell_A": [[4.481, 4.481, 0.0], [-8.962, 4.481, 0.0], [0.0, 0.0, 56.0]], "symbols": "Sn Te Sn Te Sn Te Sn Te Sn Te Sn Te Sn Te Sn Te Sn Te Sn Te Sn Te Sn Te Sn Te Sn Te Sn Te Sn Te Sn Te Sn Te Sn Te Sn Te Sn Te S Sn S S Sn S S Sn S S Sn S S Sn S S Sn S S Sn S S Sn S S Sn S S Sn S S Sn S S Sn S S Sn S S Sn S S Sn S S Sn S S Sn S S Sn S S Sn S S Sn S", "substrate_atoms": 42, "positions_from_the_learned_potential_A": [[-4.48, 4.5, 6.87], [-2.25, 6.71, 6.77], [-2.25, 6.73, 9.79], [-4.5, 4.47, 9.85], [-4.48, 4.48, 13.09], [-2.24, 6.72, 13.09], [-2.24, 6.72, 16.26], [-4.48, 4.48, 16.26], [-4.48, 4.48, 19.43], [-2.24, 6.72, 19.43], [-2.25, 6.71, 22.7], [-4.51, 4.43, 22.68], [-4.38, 4.61, 25.8], [-2.25, 6.7, 25.63], [-0.0, 0.02, 6.87], [2.23, 2.23, 6.77], [2.23, 2.24, 9.79], [4.47, 4.47, 9.85], [0.0, 0.0, 13.09], [2.24, 2.24, 13.09], [2.24, 2.24, 16.26], [0.0, 0.0, 16.26], [0.0, 0.0, 19.43], [2.24, 2.24, 19.43], [2.24, 2.25, 22.69], [-4.5, 8.92, 22.65], [0.13, 0.17, 25.88], [-6.71, 6.73, 25.64], [-0.0, 4.5, 6.87], [-2.25, 2.23, 6.77], [-2.25, 2.24, 9.79], [-0.02, 4.47, 9.85], [0.0, 4.48, 13.09], [-2.24, 2.24, 13.09], [-2.24, 2.24, 16.26], [0.0, 4.48, 16.26], [0.0, 4.48, 19.43], [-2.24, 2.24, 19.43], [-2.22, 2.22, 22.7], [-0.02, 4.45, 22.66], [0.13, 4.61, 25.83], [-2.22, 2.23, 25.64], [-3.31, 8.08, 49.23], [-2.72, 5.98, 47.79], [-5.71, 2.99, 46.35], [-3.3, 8.09, 43.39], [-2.71, 5.99, 41.95], [-5.7, 3.0, 40.5], [-3.3, 8.09, 37.53], [-2.71, 5.99, 36.09], [-5.7, 3.0, 34.65], [-3.3, 8.11, 31.72], [-2.69, 6.01, 30.32], [-5.66, 3.03, 28.85], [-1.52, 1.8, 49.23], [3.56, 4.19, 47.79], [0.57, 1.2, 46.35], [-1.51, 1.82, 43.39], [3.56, 4.2, 41.95], [0.57, 1.21, 40.5], [-1.51, 1.82, 37.53], [3.56, 4.2, 36.09], [0.57, 1.21, 34.65], [-1.5, 1.81, 31.69], [3.58, 4.2, 30.28], [0.56, 1.2, 28.79], [2.06, 2.7, 49.23], [-6.3, 5.09, 47.79], [-4.81, 6.58, 46.35], [2.07, 2.71, 43.39], [-6.29, 5.1, 41.95], [-4.8, 6.59, 40.5], [2.07, 2.71, 37.53], [-6.29, 5.1, 36.09], [-4.8, 6.59, 34.65], [2.07, 2.71, 31.68], [-6.26, 5.1, 30.3], [-4.77, 6.59, 28.81], [-4.21, 4.49, 49.23], [-3.61, 2.4, 47.79], [-2.12, 3.89, 46.35], [-4.2, 4.5, 43.39], [-3.61, 2.41, 41.95], [-2.12, 3.9, 40.5], [-4.2, 4.5, 37.53], [-3.61, 2.41, 36.09], [-2.12, 3.9, 34.65], [-4.19, 4.52, 31.75], [-3.6, 2.44, 30.3], [-2.12, 3.95, 28.82], [-0.63, 5.39, 49.23], [-0.03, 3.3, 47.79], [1.46, 4.79, 46.35], [-0.62, 5.4, 43.39], [-0.02, 3.3, 41.95], [1.47, 4.79, 40.5], [-0.62, 5.4, 37.53], [-0.02, 3.3, 36.09], [1.47, 4.79, 34.65], [-0.59, 5.41, 31.73], [-0.03, 3.34, 30.28], [1.45, 4.8, 28.79]], "relaxed_positions_A": [[-4.48, 4.5, 6.87], [-2.25, 6.71, 6.77], [-2.25, 6.73, 9.79], [-4.5, 4.47, 9.85], [-4.48, 4.48, 13.09], [-2.24, 6.72, 13.09], [-2.24, 6.72, 16.26], [-4.48, 4.48, 16.26], [-4.48, 4.48, 19.43], [-2.24, 6.72, 19.43], [-2.25, 6.71, 22.72], [-4.53, 4.44, 22.68], [-4.39, 4.55, 25.73], [-2.29, 6.69, 25.68], [0.0, 0.02, 6.87], [2.23, 2.23, 6.77], [2.23, 2.24, 9.79], [4.47, 4.47, 9.85], [0.0, 0.0, 13.09], [2.24, 2.24, 13.09], [2.24, 2.24, 16.26], [0.0, 0.0, 16.26], [0.0, 0.0, 19.43], [2.24, 2.24, 19.43], [2.24, 2.25, 22.72], [-4.51, 8.95, 22.65], [0.11, 0.1, 25.74], [-6.74, 6.73, 25.69], [0.0, 4.5, 6.87], [-2.25, 2.23, 6.77], [-2.25, 2.24, 9.79], [-0.02, 4.47, 9.85], [0.0, 4.48, 13.09], [-2.24, 2.24, 13.09], [-2.24, 2.24, 16.26], [0.0, 4.48, 16.26], [0.0, 4.48, 19.43], [-2.24, 2.24, 19.43], [-2.23, 2.23, 22.72], [-0.03, 4.45, 22.67], [0.12, 4.57, 25.75], [-2.25, 2.22, 25.69], [-3.31, 8.09, 49.31], [-2.72, 5.99, 47.87], [-5.71, 3.0, 46.43], [-3.3, 8.1, 43.47], [-2.71, 6.0, 42.03], [-5.7, 3.01, 40.58], [-3.3, 8.1, 37.62], [-2.71, 6.0, 36.18], [-5.7, 3.01, 34.73], [-3.28, 8.12, 31.75], [-2.67, 6.03, 30.33], [-5.63, 3.06, 28.87], [-1.52, 1.81, 49.31], [3.56, 4.2, 47.87], [0.57, 1.21, 46.43], [-1.51, 1.82, 43.47], [3.56, 4.21, 42.03], [0.57, 1.22, 40.58], [-1.51, 1.82, 37.62], [3.56, 4.21, 36.18], [0.57, 1.22, 34.73], [-1.49, 1.83, 31.73], [3.6, 4.22, 30.3], [0.6, 1.23, 28.83], [2.06, 2.71, 49.31], [-6.3, 5.1, 47.87], [-4.81, 6.59, 46.43], [2.07, 2.72, 43.47], [-6.29, 5.11, 42.03], [-4.8, 6.59, 40.58], [2.07, 2.72, 37.62], [-6.29, 5.11, 36.18], [-4.8, 6.59, 34.73], [2.09, 2.73, 31.73], [-6.24, 5.13, 30.32], [-4.74, 6.62, 28.84], [-4.21, 4.5, 49.31], [-3.61, 2.41, 47.87], [-2.12, 3.9, 46.43], [-4.2, 4.51, 43.47], [-3.61, 2.42, 42.03], [-2.11, 3.91, 40.58], [-4.2, 4.51, 37.62], [-3.61, 2.42, 36.18], [-2.11, 3.91, 34.73], [-4.17, 4.53, 31.77], [-3.57, 2.46, 30.32], [-2.09, 3.98, 28.85], [-0.62, 5.4, 49.31], [-0.03, 3.31, 47.87], [1.46, 4.8, 46.43], [-0.61, 5.41, 43.47], [-0.02, 3.31, 42.03], [1.47, 4.8, 40.58], [-0.61, 5.41, 37.62], [-0.02, 3.31, 36.18], [1.47, 4.8, 34.73], [-0.58, 5.42, 31.75], [-0.0, 3.35, 30.3], [1.49, 4.83, 28.83]], "largest_force_eV_per_A": 0.011}, "notes_on_the_results": {"warnings": ["Over the whole zone, and with spin–orbit coupling, HSE06 leaves SnTe next to no gap, so it has no band edges to line up."], "why_null": "Values of hse06_gap_eV, bare_ionisation_energy_eV, bare_electron_affinity_eV, valence_offset_eV, conduction_offset_eV and alignment that aren't known to be sound are left out."}, "run_times": ["structure search with the learned potential PET-MAD and D3 (102 atoms): 181 s on 16 vCPUs (AMD EPYC).", "r²SCAN+rVV10 potentials and edges of a bulk crystal in our DFT code, 2 runs (2 to 3 atoms): 4 s each on 16 vCPUs (AMD EPYC).", "HSE06 band edges of a bulk crystal in our DFT code, 2 runs (2 to 3 atoms): 4 to 7 s each on 16 vCPUs (AMD EPYC, Intel Xeon).", "r²SCAN+rVV10 relaxation of a slab in our DFT code, 3 runs (42 to 102 atoms): 41 to 363 s each on 16 vCPUs (Intel Xeon).", "r²SCAN+rVV10 single point of a slab in our DFT code, 3 runs (42 to 102 atoms): 58 to 134 s each on 16 vCPUs (Intel Xeon).", "HSE06 band edges of SnTe, at listed points and over the zone, in our DFT code (2 atoms): 7 s on 16 vCPUs (AMD EPYC).", "HSE06 band edges of SnTe over the zone, without and with spin–orbit coupling, each started from r²SCAN, in our DFT code (2 atoms): 16 s on 16 vCPUs (Intel Xeon).", "HSE06 band edges of SnS₂, at listed points and over the zone, in our DFT code (3 atoms): 11 s on 16 vCPUs (AMD EPYC)."]}